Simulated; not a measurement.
{"formula": "BaAsF5", "space_group": "Pbcm", "property": "effective masses", "method": {"name": "r²SCAN without spin–orbit coupling or phonons, as the bare bands' conductivity masses, averaged over each edge's carriers at 300 K", "program": "The DFT code and BoltzTraP2 26.3.1", "known_error": "We have no test on bands as narrow as its holes', whose masses depend strongly on the functional, and whose real carriers often hop as small polarons, while in our tests the electrons' masses of 12 semiconductors were 8% off HSE06's."}, "notes": ["A carrier's mass is the harmonic mean over directions.", "The distance to the next band is the least at one k-point, among the states within 0.1 eV of the edge.", "Coordinates of k are in the reciprocal axes of the conventional cell.", "The remaining notes are on the crystal's structure and ground state.", "The gap of a halide in r²SCAN is typically 25 to 35% too narrow, by our tests."], "structure": {"cell": {"a": 4.672, "b": 9.219, "c": 11.017}, "sites": [["Ba", "4c", -0.016, 0.25, 0], ["As", "4d", 0.3785, 0.5636, 0.25], ["F", "4d", 0.1123, 0.7053, 0.25], ["F", "8e", 0.1223, 0.011, 0.6214], ["F", "8e", 0.4678, 0.1877, 0.12]], "relaxed_in": "r²SCAN", "starting_structure": "a guess, made by putting other elements into another crystal's structure, and relaxing or resizing it with learned potentials"}, "values": {"electron_mass_mₑ": 1.2, "electron_masses_by_direction_mₑ": {"along c": 1.1, "along b": 1.1, "along a": 1.3}, "electron_density_of_states_mass_mₑ": 1.4, "effective_density_of_conduction_states_at_300_K_per_cm3": 4.4e+19, "conduction_bottom_at": "Γ", "distance_to_the_next_conduction_band_eV": 0.11, "hole_mass_mₑ": 3.5, "hole_masses_by_direction_mₑ": {"along c": 2.0, "along b": 5.0, "along a": 6.5}, "hole_density_of_states_mass_mₑ": 3.6, "effective_density_of_valence_states_at_300_K_per_cm3": 1.7e+20, "valence_top_at": "zone-boundary point k = (0.5, 0, 0)", "distance_to_the_next_valence_band_eV": 0.0}, "ground_state": {"method": "r²SCAN", "program": "dft", "energy_above_hull_meV_per_atom": 0, "magnetic_order": "none"}, "run_times": {"this_property": ["r²SCAN single point with band energies, 6 runs (28 atoms, 24 k-points): from 14 s (bands at 30 k-points) to 55 s (bands at 320 k-points) on 16 vCPUs (AMD EPYC), summing to 3.4 min.", "BoltzTraP2, band interpolation and Boltzmann transport (28 atoms, 8 bands, 461 irreducible k-points): 12 s on 4 vCPUs (AMD EPYC).", "Together these used 55 vCPU-minutes."]}}